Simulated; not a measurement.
{"property": "binding of a point defect to a dislocation", "host": "Cu", "host_structure": "fcc", "dislocation": "1/2⟨110⟩ 60° dislocation", "burgers_vector": "1/2⟨110⟩, 2.52 Å long", "line": "⟨110⟩", "glide_plane": "{111}", "defect": "Fe in place of Cu", "series": ["Substitutes for Cu, and its vacancy, at the 1/2⟨110⟩ 60° dislocation in Cu, by defect", "Fe in place of Cu at the dislocations of Cu, by dislocation", "Substitutional Fe at the 1/2⟨110⟩ 60° dislocation in fcc elements, by host"], "definition": "The defect's energy in the perfect crystal less that at its best place found at the core, each over the same cell without it, so that a positive value means attraction. The defect is defined by the atoms added and removed, and may take any shape.", "cell": "A periodic cell of 630 atoms, 7.6 Å long along the line, has two straight dislocations of opposite sign. Each lies 22 Å from the nearest other, and the cell was strained to cancel its mean normal stresses across the line, which leaves shear stresses of up to 0.9 GPa. Like dislocations repeat every 38 Å on a glide plane, which makes a split or spread core narrower than a lone one. One dislocation takes the defect.", "method": "Plane-wave PAW DFT in our DFT code, at 0 K, with no vibrations or spin–orbit coupling. Every run has a cutoff of 330 eV (the middle of its fade, and below the program's default for many elements), with our DFT code's larger frozen core for Cu, and Gaussian smearing of 0.25 eV. PBEsol relaxed the structures, at its own lattice. The values in r²SCAN and RPBE are single points on those, scaled to each one's own volume. Each supercell's energy follows our DFT code's search for lower electronic states, magnetic ones included. The reference is a perfect supercell of 243 atoms with the same length along the line. Forces are under 0.02 eV/Å, with the atoms over 10 Å across the line from the defect held, on a 1×1×2 k-mesh that is shifted by a quarter step. Half-shifted meshes of 2×2×7 and 3×3×8 in the two cells, run from the same moments with no new search, change PBEsol's binding by +0.00 eV, which is added to each method's value. They also decide between places within 0.08 eV.", "search": "At the core the learned potential PET-OMat made 42 relaxations, from unlike sites and from random leaps. DFT relaxed 5 structures: the lowest of those and some sites picked for their strain or bonding. The perfect crystal was searched likewise, with 1 in DFT.", "known_errors": "This kind of calculation narrowly missed its check against measurements. r²SCAN gave 9 of 13 bindings within a factor of 1.5 (median error 18%), while H in Al, N in Fe, O in Ta and Ag in Al were 36 to 70% too weak. Differences between like cases had 13 of 16 signs right, but a median error of 53%, where 50% was allowed. That covers only the hosts Al, Fe, Ni, Cu, Ag, Ta and W. In a test with embedded-atom potentials, this cell bound a vacancy 15% more strongly in Al and 26% more strongly in Cu than a cell over twice as wide. In 5 DFT repeats, a line at least half as long again changed the binding by 0.015 eV (3%) on average. In 11 random cases, a search twice as wide and from another seed changed none by over 0.03 eV (3%). On nine bindings in Al, Cu, Mo and W, eight of them in smaller cells, r²SCAN in VASP differed by 0.012 eV (2%) on average, and by at most 0.035 eV (9%). On 27 in Al, Nb and Ta it differed by 0.029 eV (4%) on average, and most for Fe, whose moments differed too: by 0.12 eV (14%) in Ta, and by 0.23 eV in Nb, where our DFT code found no binding. In 58 tests of r²SCAN, PBEsol and RPBE on small cells, these settings gave forces within 0.5% of those at 600 eV with the default cores.", "doubts": ["Some of these results are doubtful; see the notes after them."], "binding_energy_eV": {"PBEsol": 0.01, "r²SCAN": 0.07, "RPBE": 0.02}, "agreement": "At least one is within 0.03 eV of zero, so the sign is unsure. They span 0.06 eV, or 180% of their mean size.", "by_place": {"about": "PBEsol's binding at each unlike place that it relaxed, on the relaxations' mesh, plus the finer meshes' change of the best place's binding. So the other rows can be 0.1 eV off.", "columns": ["x from the core's middle (Å)", "y", "the clean site's volume (% over the crystal's)", "nearest atoms", "binding (eV)"], "rows": [[-4.0, 3.3, 3.4, "12 Cu at 2.49–2.61 Å", 0.01], [15.7, -0.4, -0.2, "12 Cu at 2.50–2.53 Å", 0.0, "between the dislocations"], [0.1, -5.0, -1.7, "12 Cu at 2.45–2.54 Å", -0.01], [-3.3, 1.3, 5.9, "13 Cu at 2.45–2.93 Å", -0.02], [-3.3, -0.8, -2.9, "11 Cu at 2.40–2.56 Å", -0.07]]}, "structures_in_PBEsol": {"about": "Of the main states. Atoms are given in Å from the guest, with z along the line, and at the core y normal to {111}. The crystal's nearest neighbours are 2.52 Å apart. A Löwdin charge depends on its basis, and suits only a comparison of the two places.", "clean_core": {"atoms_unlike_the_crystal's_by_common_neighbour_analysis_in_2.52_ang_of_line": {"hcp": 6, "other": 5}}, "at_the_core": {"ang_from_the_core's_middle": 5.2, "side": "away from the extra half-plane (stretched)", "clean_site's_Voronoi_volume_percent_over_the_crystal's": 3.4, "nearest_atoms": "12 Cu at 2.49–2.61 Å", "ang_off_its_site": 0.0, "host_atoms_that_moved_over_0.3_bonds": 0, "Lowdin_charge_e": 0.15, "moment_added_to_the_cell_muB": 2.8, "guest's_Hirshfeld_moment_muB": 2.62, "atoms": ["Fe 0.00 0.00 0.00", "Cu 0.79 -2.05 1.18", "Cu -0.76 2.06 -1.18", "Cu 1.49 2.02 0.10", "Cu -1.55 -1.98 -0.08", "Cu 0.00 0.00 2.52", "Cu 0.00 0.00 -2.52", "Cu 0.79 -2.04 -1.34", "Cu -0.76 2.06 1.34", "Cu 2.28 -0.03 -1.24", "Cu -2.27 0.08 1.25", "Cu -2.27 0.08 -1.27", "Cu 2.27 -0.03 1.28", "Cu 1.49 2.02 -2.42", "Cu -1.54 -1.98 2.44", "Cu -1.54 -1.98 -2.60", "Cu 1.49 2.02 2.62", "Cu -3.02 2.14 0.06", "Cu 3.12 -2.05 -0.07"]}, "in_the_perfect_crystal": {"nearest_atoms": "12 Cu at 2.52 Å", "ang_off_its_site": 0.0, "host_atoms_that_moved_over_0.3_bonds": 0, "Lowdin_charge_e": 0.11, "moment_added_to_the_cell_muB": 2.5, "guest's_Hirshfeld_moment_muB": 2.5, "atoms": ["Fe 0.00 0.00 0.00", "Cu 0.00 0.00 -2.52", "Cu 0.00 0.00 2.52", "Cu -2.18 0.00 -1.26", "Cu 2.18 0.00 -1.26", "Cu 2.18 0.00 1.26", "Cu -2.18 0.00 1.26", "Cu 0.73 -2.06 -1.26", "Cu -1.45 -2.06 0.00", "Cu -0.73 2.06 1.26", "Cu 1.45 2.06 0.00", "Cu -0.72 2.06 -1.26", "Cu 0.73 -2.06 1.26", "Cu -1.45 -2.06 -2.52", "Cu -2.91 2.06 0.00", "Cu 2.91 -2.06 0.00", "Cu 1.46 2.06 2.52", "Cu 1.46 2.06 -2.52", "Cu -1.45 -2.06 2.52"]}}, "notes_on_the_results": {"doubts": ["The defect is hardly bound or is repelled, so the value is only that of the best place tried, 5 Å from the core's middle, and would tend to zero farther out."]}, "run_times": ["PBEsol relaxation of the host alone in the dipole's cell, with a search for lower electronic states, in our DFT code (630 atoms): 127 s on one H100.", "a search of a defect's sites and shapes, with the learned potential PET-OMat, 2 runs (243 to 630 atoms): 52 to 59 s each on 16 vCPUs (AMD EPYC).", "PBEsol relaxation of the defect in the dipole's cell, with a search for lower electronic states, in our DFT code, 5 runs (630 atoms): 113 to 116 s each on one H100.", "PBEsol single point of the host alone in the dipole's cell, on a finer mesh, in our DFT code (630 atoms): 63 s on one H100.", "PBEsol single point of the defect in the dipole's cell, on a finer mesh, in our DFT code, 3 runs (630 atoms): 463 to 470 s each on one H100.", "r²SCAN single point of the defect in the dipole's cell, with a search for lower electronic states, in our DFT code (630 atoms): 181 s on one H100.", "r²SCAN single point of the host alone in the dipole's cell, with a search for lower electronic states, in our DFT code (630 atoms): 168 s on one H200.", "RPBE single point of the defect in the dipole's cell, with a search for lower electronic states, in our DFT code (630 atoms): 106 s on one H100.", "RPBE single point of the host alone in the dipole's cell, with a search for lower electronic states, in our DFT code (630 atoms): 108 s on one H200.", "PBEsol relaxation of the host alone in the perfect supercell, with a search for lower electronic states, in our DFT code (243 atoms): 452 s on 16 vCPUs (AMD EPYC).", "PBEsol relaxation of the defect in the perfect supercell, with a search for lower electronic states, in our DFT code (243 atoms): 2,408 s on 16 vCPUs (Intel Xeon).", "PBEsol single point of the host alone in the perfect supercell, on a finer mesh, in our DFT code (243 atoms): 25 s on one H100.", "PBEsol single point of the defect in the perfect supercell, on a finer mesh, in our DFT code (243 atoms): 51 s on one H100.", "r²SCAN single point of the defect in the perfect supercell, with a search for lower electronic states, in our DFT code (243 atoms): 38 s on one H100.", "r²SCAN single point of the host alone in the perfect supercell, with a search for lower electronic states, in our DFT code (243 atoms): 711 s on 16 vCPUs (AMD EPYC).", "RPBE single point of the defect in the perfect supercell, with a search for lower electronic states, in our DFT code (243 atoms): 20 s on one H100.", "RPBE single point of the host alone in the perfect supercell, with a search for lower electronic states, in our DFT code (243 atoms): 420 s on 16 vCPUs (AMD EPYC)."]}